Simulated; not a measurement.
{"material": "Pm-3m ThTe(111) on R-3c Al₂O₃(0001)", "family": "metals on semiconductors and insulators", "design": {"substrate": "Al2O3", "film": "ThTe", "fit": 1}, "method": "One abrupt interface between two stoichiometric slabs in vacuum, at 0 K, with the film strained to the substrate. Indices are on the axes of each space group's standard setting. Each crystal was relaxed beforehand in r²SCAN+rVV10 in VASP. The learned potential PET-MAD ranked its faces and endings, and with D3 chose the arrangement, and but for magnetic metals and some other magnets set the film's thinning and inner displacements and each slab's far face, which DFT holds as they are. r²SCAN+rVV10 in our DFT code (PAW, 480 eV, dipole correction) relaxed up to 6 Å on each side of the interface, and the same atoms of each slab alone, for up to three pairs of endings. The values are those of the pair with the highest work of separation less the cost of its two cuts, which is the potential's less what the bare slabs gain in DFT. That pair's bare film is then compared, by its shape, with a table, made once beforehand, of the substrates that this library's calculations relaxed for the same cut of its face. Here the most like of them lies clearly above the lowest in a cell that tiles this one, of those with no more paired anions. So the film is also started from that lowest slab, strained to fit, and relaxed and run in the same way as the search's. It ends 0.24 J/m² lower, so the work of separation, the film's bare levels and the dipole are that film's. Band edges are those of the unstrained bulk crystals in HSE06, plus any spin–orbit shift, lined up by the atoms' potentials in each slab's middle, and followed to the interface along any field there.", "check_against_measurements": {"summary": "The barriers were compared with published measurements on 249 pairs, whatever face was measured and with a pair's two barriers related by its measured gap, and were 0.45 eV off for electrons and 0.53 for holes (root mean square), with the largest misses on wide gaps. Their differences between two substrates under one metal beat predicting none, though for electrons only narrowly without the gaps of over 5 eV, but those between two metals on one substrate didn't: they were 0.44 eV off against 0.38, though 70% of those measured at 0.2 eV or more had the right sign. The works were compared with those of 62 pairs, mostly from liquid drops on ceramics or glass and then raised by 28% (the median by which the solid metals' calculated surface energies exceed their liquids' measured surface tensions), and were 0.76 J/m² too high on average, most of all on nitrides, SiC and diamond, and their differences were worse than predicting none (1.04 against 0.54 J/m²). The dipole is unchecked. Where two metals' barriers were calculated to differ by 0.65 eV or more, the measured difference was typically a third of that, so a ranking of metals is the calculation's, and may not hold in real contacts. The 25 electron barriers that were calculated at 0.6 eV or less, with 1.5 eV or more for holes, were 0.5 eV too low on average. About a fifth of the library was added after this comparison: most of its magnets, ordered alloys and semimetals, every crystal of over 24 atoms, and those with Pr, Nd or a noble gas. Eleven electron barriers with those metals, seven of them Cr's, were then 0.77 eV off, or 0.43 without Cr on BN, which was 2.2 eV too low. Three more were stopped unfinished.", "properties": {"electron barrier": {"bar": "missed, with an error in a change of substrate of 0.63 eV, against a bar of 0.40 and 1.31 for predicting no change", "least_change_taken_as_resolved": "0.65 eV"}, "hole barrier": {"bar": "missed, with an error in a change of substrate of 0.80 eV, against a bar of 0.40 and 1.71 for predicting no change", "least_change_taken_as_resolved": "0.8 eV"}}, "failed": {"a barrier's change between two metals on one substrate": "an error of 0.44 eV, against a bar of 0.40 and 0.38 for predicting no change", "work of separation": "an error in a change of 1.04 J/m², against a bar of 0.45 and 0.54 for predicting no change"}}, "known_limit": "Against measurements of liquid metals on crystals with a gap, this method's works of separation did worse than predicting no change. They are those of ideal, clean faces, and can be many times the measured ones, above all on diamond, SiC and nitrides. Our DFT code often warns that a k-mesh, which is shifted off Γ, lacks the crystal's symmetry. For 107 bulk crystals with that warning, the HSE06 gaps were within 0.1 eV of VASP's. Its effect on the slabs is untested.", "warnings": ["Nothing tests how far the two crystals would react in time, or whether this interface could be grown. Other faces, endings or oxygen contents can give very different values."], "caution": "Some of these results are doubtful; see the notes after them.", "substrate": {"formula": "Al2O3", "space_group": "R-3c", "lattice_lengths_A": [4.749, 4.749, 12.952], "face": "(0001)", "cells_in_the_ending": 1, "outer_planes_before_relaxing": "Al, O₃ at 0.8 Å, Al at 1.7 Å, Al at 2.2 Å", "on_the_relaxed_bare_face": "each element's outermost atom lies at a depth of 0.0 Å for Al and 0.2 Å for O", "hse06_gap_eV": 8.2, "r2scan_rvv10_gap_without_spin_orbit_coupling_eV": 7.18, "spin_orbit_coupling_included": false, "bare_ionisation_energy_eV": 7.6, "bare_electron_affinity_eV": -0.6}, "film": {"formula": "ThTe", "space_group": "Pm-3m", "lattice_lengths_A": [3.852, 3.852, 3.852], "face": "(111)", "cells_in_the_ending": 1, "outer_planes_before_relaxing": "Th, Te at 1.1 Å, Th at 2.2 Å", "on_the_relaxed_bare_face": "each element's outermost atom lies at a depth of 0.0 Å for Te and 1.5 Å for Th", "note": "The lattice lengths are the unstrained crystal's, and the bare levels the strained film's.", "bare_work_function_eV": 3.38}, "fit": "3 cells of ThTe(111) on 4 of Al₂O₃(0001), with [1-21] along [1-210], in 78.1 Å² and 196 atoms; the film is strained by +0.7% and +0.7% in the plane and −0.3% along its normal", "values": {"electron_barrier_eV": 3.23, "hole_barrier_eV": 4.97, "work_of_separation_J_per_m2": 1.65, "shortest_distance_across_A": 2.4, "interface_dipole_eV": 0.75}, "standard_errors": {}, "definitions": {"electron_barrier_eV": "The substrate's conduction edge less the Fermi level.", "hole_barrier_eV": "The Fermi level less the substrate's valence edge.", "work_of_separation_J_per_m2": "The energy to part the interface into two relaxed slabs, with the film still strained.", "shortest_distance_across_A": "The shortest distance between an atom of the substrate and one of the film.", "interface_dipole_eV": "How far joining raises the film's levels against the substrate's, from where a common vacuum level puts them."}, "search": ["the learned potential PET-MAD, with D3's dispersion, relaxed 32 placings of 2 pairs of endings, and has a work of separation of 1.73 J/m² for this one, against its own bare slabs", "Al₂O₃ ends, before relaxing and in one cell of its face, in Al, O₃ at 0.8 Å, Al at 1.7 Å, Al at 2.2 Å", "ThTe ends, before relaxing and in one cell of its face, in Th, Te at 1.1 Å, Th at 2.2 Å"], "other_endings": ["with ThTe ending in Te, Th at 1.1 Å, Te at 2.2 Å, the search's own cells rank 1.49 J/m² behind in the same DFT, and that pair was taken no further"], "bonding": "shortest distance across 2.40 Å (Th–O, the film's atom first); contacts within 1.17 times their covalent radii and 0.7 Å of both atoms' shortest: Th–O 11.5 per nm² at 2.40–2.99 Å, Te–Al 1.3 per nm² at 2.72 Å, Th–Al 5.1 per nm² at 2.81–3.11 Å", "structure": {"cell_A": [[9.498, 0.0, 0.0], [-4.749, 8.226, 0.0], [0.0, 0.0, 43.2]], "symbols": "Al O O O Al Al O O O Al Al O O O Al Al O O O Al Al O O O Al Al O O O Al Al O O O Al Al O O O Al Al O O O Al Al O O O Al Al O O O Al Al O O O Al Al O O O Al Al O O O Al Al O O O Al Al O O O Al Al O O O Al Al O O O Al Al O O O Al Al O O O Al Al O O O Al Al O O O Al Al O O O Al Al O O O Al Al O O O Al Al O O O Al Al O O O Al Al O O O Al Al O O O Al Al O O O Al Al O O O Al Al O O O Al Te Th Te Th Te Th Te Th Te Th Te Th Te Th Te Th Te Th Te Th Te Th Te Th Te Th Te Th Te Th Te Th Te Th Te Th", "substrate_atoms": 160, "positions_from_the_learned_potential_A": [[0.0, 2.74, 6.85], [0.8, 1.27, 7.04], [0.87, 4.17, 7.04], [3.07, 2.78, 7.04], [2.37, 1.37, 7.92], [7.12, 4.11, 8.19], [1.64, 0.09, 9.19], [3.85, 1.37, 9.19], [1.63, 2.65, 9.19], [0.0, 2.74, 10.06], [2.37, 1.37, 10.52], [0.73, 4.0, 11.36], [-1.45, 2.74, 11.36], [0.73, 1.48, 11.36], [2.37, 4.11, 12.2], [0.0, 2.74, 12.68], [1.65, 2.85, 13.52], [-0.92, 4.11, 13.52], [4.02, 1.26, 13.52], [2.37, 1.37, 14.36], [0.0, 0.0, 14.84], [3.1, 2.63, 15.68], [0.92, 1.37, 15.68], [3.1, 0.11, 15.68], [-0.0, 2.74, 16.52], [2.37, 1.37, 17.0], [-0.73, 1.48, 17.84], [1.45, 2.74, 17.84], [-0.73, 4.0, 17.84], [2.38, 4.12, 18.64], [-0.01, 2.75, 19.16], [0.74, 1.3, 20.06], [0.9, 4.13, 20.04], [3.1, 2.83, 20.01], [2.39, 1.35, 20.93], [0.02, 0.0, 21.28], [1.63, 0.08, 22.22], [3.87, 1.31, 22.13], [1.71, 2.75, 22.26], [0.0, 2.77, 22.6], [-2.37, 6.86, 6.85], [-1.57, 5.38, 7.04], [3.25, 0.06, 7.04], [0.7, 6.89, 7.04], [0.0, 5.48, 7.92], [4.75, 8.23, 8.19], [-0.74, 4.2, 9.19], [1.48, 5.48, 9.19], [-0.74, 6.76, 9.19], [-2.37, 6.85, 10.06], [-0.0, 5.48, 10.52], [-1.65, 8.11, 11.36], [-3.83, 6.85, 11.36], [-1.65, 5.6, 11.36], [-0.0, 8.23, 12.2], [-2.37, 6.85, 12.68], [-0.73, 6.97, 13.52], [-3.29, 8.23, 13.52], [1.65, 5.37, 13.52], [-0.0, 5.48, 14.36], [-2.37, 4.11, 14.84], [0.73, 6.74, 15.68], [-1.45, 5.48, 15.68], [0.73, 4.22, 15.68], [-2.37, 6.85, 16.52], [0.0, 5.48, 17.0], [-3.1, 5.6, 17.84], [-0.92, 6.85, 17.84], [-3.1, 8.11, 17.84], [-0.0, 8.22, 18.66], [-2.37, 6.85, 19.16], [-1.63, 5.37, 19.99], [3.29, 0.01, 19.98], [0.75, 6.94, 20.04], [-0.02, 5.49, 21.03], [7.11, 4.1, 21.24], [-0.81, 4.2, 22.14], [1.58, 5.44, 22.28], [-0.74, 6.82, 22.13], [-2.39, 6.69, 22.72], [4.75, 2.74, 6.85], [5.55, 1.27, 7.04], [5.62, 4.17, 7.04], [7.82, 2.78, 7.04], [7.12, 1.37, 7.92], [2.37, 4.11, 8.19], [6.39, 0.09, 9.19], [8.6, 1.37, 9.19], [6.38, 2.65, 9.19], [4.75, 2.74, 10.06], [7.12, 1.37, 10.52], [5.48, 4.0, 11.36], [3.29, 2.74, 11.36], [5.48, 1.48, 11.36], [7.12, 4.11, 12.2], [4.75, 2.74, 12.68], [6.4, 2.85, 13.52], [3.83, 4.11, 13.52], [8.77, 1.26, 13.52], [7.12, 1.37, 14.36], [4.75, 0.0, 14.84], [7.85, 2.63, 15.68], [5.67, 1.37, 15.68], [7.85, 0.11, 15.68], [4.75, 2.74, 16.52], [7.12, 1.37, 17.0], [4.02, 1.48, 17.84], [6.2, 2.74, 17.84], [4.02, 4.0, 17.84], [7.12, 4.12, 18.66], [4.75, 2.74, 19.15], [5.49, 1.26, 20.01], [5.63, 4.1, 20.01], [7.84, 2.82, 20.01], [7.12, 1.36, 20.91], [0.01, 8.2, 21.25], [6.33, 0.14, 22.21], [8.59, 1.34, 22.21], [6.38, 2.69, 22.21], [4.67, 2.78, 22.75], [2.38, 6.86, 6.85], [3.18, 5.38, 7.04], [8.0, 0.06, 7.04], [5.45, 6.89, 7.04], [4.75, 5.48, 7.92], [0.0, 8.23, 8.19], [4.01, 4.2, 9.19], [6.23, 5.48, 9.19], [4.01, 6.76, 9.19], [2.37, 6.85, 10.06], [4.75, 5.48, 10.52], [3.1, 8.11, 11.36], [0.92, 6.85, 11.36], [3.1, 5.6, 11.36], [4.75, 8.23, 12.2], [2.37, 6.85, 12.68], [4.02, 6.97, 13.52], [1.45, 8.23, 13.52], [6.4, 5.37, 13.52], [4.75, 5.48, 14.36], [2.37, 4.11, 14.84], [5.48, 6.74, 15.68], [3.29, 5.48, 15.68], [5.48, 4.22, 15.68], [2.37, 6.85, 16.52], [4.75, 5.48, 17.0], [1.65, 5.6, 17.84], [3.83, 6.85, 17.84], [1.65, 8.11, 17.84], [4.75, 8.22, 18.67], [2.38, 6.86, 19.16], [3.12, 5.37, 19.99], [8.03, 0.03, 20.0], [-4.01, 6.98, 20.0], [4.75, 5.51, 20.98], [2.37, 4.14, 21.19], [3.87, 4.23, 22.21], [6.21, 5.38, 22.09], [4.05, 6.82, 22.07], [2.48, 6.94, 22.78], [3.93, 2.02, 36.35], [0.76, 7.5, 35.23], [7.1, 2.02, 34.12], [3.93, 2.02, 33.1], [0.77, 7.5, 31.99], [7.1, 2.02, 30.88], [3.93, 2.02, 29.77], [0.77, 7.46, 28.7], [7.17, 1.93, 27.59], [4.15, 2.12, 26.71], [0.7, 7.24, 25.42], [6.87, 1.55, 24.32], [-0.82, 4.76, 36.35], [0.76, 2.01, 35.23], [2.35, 4.76, 34.12], [-0.82, 4.76, 33.1], [0.77, 2.02, 31.99], [2.35, 4.76, 30.88], [-0.82, 4.76, 29.77], [0.75, 2.01, 28.66], [2.32, 4.72, 27.58], [-0.96, 4.83, 26.59], [0.31, 2.23, 25.29], [2.51, 4.4, 24.4], [3.93, 7.5, 36.35], [5.51, 4.76, 35.23], [-2.4, 7.5, 34.12], [3.93, 7.5, 33.1], [5.51, 4.76, 31.99], [-2.4, 7.5, 30.88], [3.93, 7.5, 29.77], [5.52, 4.81, 28.66], [-2.44, 7.65, 27.41], [3.92, 7.37, 26.4], [5.61, 4.68, 25.32], [2.91, 0.73, 24.35]], "relaxed_positions_A": [[0.0, 2.74, 6.85], [0.8, 1.27, 7.04], [0.87, 4.17, 7.04], [3.07, 2.78, 7.04], [2.37, 1.37, 7.92], [7.12, 4.11, 8.19], [1.64, 0.09, 9.19], [3.85, 1.37, 9.19], [1.63, 2.65, 9.19], [0.0, 2.74, 10.06], [2.37, 1.37, 10.52], [0.73, 4.0, 11.36], [-1.45, 2.74, 11.36], [0.73, 1.48, 11.36], [2.37, 4.11, 12.2], [0.0, 2.74, 12.68], [1.65, 2.85, 13.52], [-0.92, 4.11, 13.52], [4.02, 1.26, 13.52], [2.37, 1.37, 14.36], [0.0, 0.0, 14.84], [3.1, 2.63, 15.68], [0.92, 1.37, 15.68], [3.1, 0.11, 15.68], [0.0, 2.74, 16.52], [2.37, 1.37, 17.0], [-0.73, 1.48, 17.84], [1.45, 2.74, 17.84], [-0.73, 4.0, 17.84], [2.38, 4.12, 18.66], [-0.01, 2.75, 19.16], [0.74, 1.29, 20.06], [0.9, 4.13, 20.05], [3.1, 2.84, 20.01], [2.39, 1.36, 20.93], [0.04, -0.01, 21.29], [1.64, 0.06, 22.22], [3.87, 1.34, 22.15], [1.7, 2.71, 22.23], [0.01, 2.75, 22.61], [-2.37, 6.86, 6.85], [-1.57, 5.38, 7.04], [3.25, 0.06, 7.04], [0.7, 6.89, 7.04], [0.0, 5.48, 7.92], [4.75, 8.23, 8.19], [-0.74, 4.2, 9.19], [1.48, 5.48, 9.19], [-0.74, 6.76, 9.19], [-2.37, 6.85, 10.06], [-0.0, 5.48, 10.52], [-1.65, 8.11, 11.36], [-3.83, 6.85, 11.36], [-1.65, 5.6, 11.36], [0.0, 8.23, 12.2], [-2.37, 6.85, 12.68], [-0.73, 6.97, 13.52], [-3.29, 8.23, 13.52], [1.65, 5.37, 13.52], [0.0, 5.48, 14.36], [-2.37, 4.11, 14.84], [0.73, 6.74, 15.68], [-1.45, 5.48, 15.68], [0.73, 4.22, 15.68], [-2.37, 6.85, 16.52], [0.0, 5.48, 17.0], [-3.1, 5.6, 17.84], [-0.92, 6.85, 17.84], [-3.1, 8.11, 17.84], [0.0, 8.22, 18.67], [-2.37, 6.84, 19.17], [-1.63, 5.35, 19.99], [3.29, 0.02, 19.98], [0.75, 6.94, 20.04], [-0.03, 5.5, 21.04], [7.1, 4.09, 21.25], [-0.81, 4.19, 22.16], [1.58, 5.46, 22.28], [-0.75, 6.81, 22.12], [-2.35, 6.58, 22.86], [4.75, 2.74, 6.85], [5.55, 1.27, 7.04], [5.62, 4.17, 7.04], [7.82, 2.78, 7.04], [7.12, 1.37, 7.92], [2.37, 4.11, 8.19], [6.39, 0.09, 9.19], [8.6, 1.37, 9.19], [6.38, 2.65, 9.19], [4.75, 2.74, 10.06], [7.12, 1.37, 10.52], [5.48, 4.0, 11.36], [3.29, 2.74, 11.36], [5.48, 1.48, 11.36], [7.12, 4.11, 12.2], [4.75, 2.74, 12.68], [6.4, 2.85, 13.52], [3.83, 4.11, 13.52], [8.77, 1.26, 13.52], [7.12, 1.37, 14.36], [4.75, 0.0, 14.84], [7.85, 2.63, 15.68], [5.67, 1.37, 15.68], [7.85, 0.11, 15.68], [4.75, 2.74, 16.52], [7.12, 1.37, 17.0], [4.02, 1.48, 17.84], [6.2, 2.74, 17.84], [4.02, 4.0, 17.84], [7.12, 4.12, 18.67], [4.75, 2.74, 19.16], [5.48, 1.26, 20.01], [5.63, 4.1, 20.01], [7.84, 2.82, 20.01], [7.11, 1.35, 20.9], [-0.01, 8.2, 21.27], [6.33, 0.14, 22.19], [8.58, 1.33, 22.19], [6.35, 2.68, 22.21], [4.66, 2.81, 22.85], [2.38, 6.86, 6.85], [3.18, 5.38, 7.04], [8.0, 0.06, 7.04], [5.45, 6.89, 7.04], [4.75, 5.48, 7.92], [0.0, 8.23, 8.19], [4.01, 4.2, 9.19], [6.23, 5.48, 9.19], [4.01, 6.76, 9.19], [2.37, 6.85, 10.06], [4.75, 5.48, 10.52], [3.1, 8.11, 11.36], [0.92, 6.85, 11.36], [3.1, 5.6, 11.36], [4.75, 8.23, 12.2], [2.37, 6.85, 12.68], [4.02, 6.97, 13.52], [1.45, 8.23, 13.52], [6.4, 5.37, 13.52], [4.75, 5.48, 14.36], [2.37, 4.11, 14.84], [5.48, 6.74, 15.68], [3.29, 5.48, 15.68], [5.48, 4.22, 15.68], [2.37, 6.85, 16.52], [4.75, 5.48, 17.0], [1.65, 5.6, 17.84], [3.83, 6.85, 17.84], [1.65, 8.11, 17.84], [4.75, 8.22, 18.68], [2.38, 6.85, 19.17], [3.12, 5.36, 20.0], [8.03, 0.03, 19.99], [-4.0, 6.98, 19.99], [4.76, 5.5, 20.99], [2.37, 4.14, 21.22], [3.86, 4.23, 22.24], [6.22, 5.37, 22.09], [4.04, 6.82, 22.04], [2.51, 6.97, 22.8], [3.77, 2.18, 36.39], [0.6, 7.66, 35.27], [6.94, 2.18, 34.16], [3.77, 2.18, 33.14], [0.61, 7.67, 32.03], [6.94, 2.18, 30.92], [3.77, 2.18, 29.82], [0.6, 7.66, 28.7], [7.03, 2.11, 27.62], [4.02, 2.32, 26.63], [0.54, 7.38, 25.45], [6.87, 1.47, 24.25], [-0.98, 4.92, 36.39], [0.6, 2.18, 35.27], [2.19, 4.92, 34.16], [-0.98, 4.92, 33.14], [0.61, 2.18, 32.03], [2.19, 4.92, 30.92], [-0.98, 4.92, 29.82], [0.61, 2.17, 28.66], [2.12, 4.89, 27.66], [-1.13, 4.99, 26.54], [0.18, 2.39, 25.29], [2.44, 4.58, 24.45], [3.77, 7.67, 36.39], [5.35, 4.92, 35.27], [-2.56, 7.67, 34.16], [3.77, 7.67, 33.14], [5.36, 4.92, 32.03], [-2.56, 7.67, 30.92], [3.77, 7.67, 29.82], [5.33, 4.95, 28.68], [-2.59, 7.78, 27.51], [3.72, 7.49, 26.45], [5.42, 4.91, 25.37], [2.72, 0.79, 24.23]], "largest_force_eV_per_A": 0.068}, "notes_on_the_results": {"warnings": ["The joined cell has rearranged, moving an atom of Th in ThTe by 1.4 Å, and another search could end elsewhere.", "Alone, the slab of ThTe has rearranged, moving an atom of Te by 3.0 Å. Its bare levels are that slab's, and the work is measured against it.", "The joined cell is the search's own, and wasn't started again from the lower bare film, so it may not be the lowest. A lower one would have a higher work, and could have another line-up and dipole.", "The comparison with measurements had each search's own bare slabs and joined cell, so it doesn't test a work that is found this way."]}, "run_times": ["structure search with the learned potential PET-MAD and D3 (196 atoms): 816 s on 16 vCPUs (AMD EPYC).", "r²SCAN+rVV10 potentials and edges of a bulk crystal in our DFT code (10 atoms): 8 s on 16 vCPUs (AMD EPYC).", "HSE06 band edges of a bulk crystal in our DFT code (10 atoms): 20 s on 16 vCPUs (Intel Xeon).", "r²SCAN+rVV10 relaxation of a slab in our DFT code, 5 runs (36 to 196 atoms): 55 to 902 s each on 16 vCPUs (AMD EPYC).", "r²SCAN+rVV10 single point of a slab in our DFT code, 5 runs (36 to 196 atoms): 56 to 466 s each on 16 vCPUs (AMD EPYC, Intel Xeon).", "r²SCAN+rVV10 relaxation of the film that starts from the table's slab in our DFT code (36 atoms): 113 s on 16 vCPUs (Intel Xeon).", "r²SCAN+rVV10 single point of the film that starts from the table's slab in our DFT code (36 atoms): 92 s on 16 vCPUs (Intel Xeon).", "HSE06 band edges of Al₂O₃, at listed points and over the zone, in our DFT code (10 atoms): 9 s on 16 vCPUs (AMD EPYC)."]}